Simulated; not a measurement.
{"material": "Fd-3m ZnGa₂O₄(100) on I-42d ZnSnP₂(100)", "family": "junctions of semiconductors and insulators", "design": {"substrate": "ZnSnP2", "film": "ZnGa2O4", "fit": 1}, "method": "One abrupt interface between two stoichiometric slabs in vacuum, at 0 K, with the film strained to the substrate. Indices are on the axes of each space group's standard setting. Each crystal was relaxed beforehand in r²SCAN+rVV10 in VASP. The learned potential PET-MAD ranked its faces and endings, and with D3 chose the arrangement, and but for magnetic metals and some other magnets set the film's thinning and inner displacements and each slab's far face, which DFT holds as they are. r²SCAN+rVV10 in our DFT code (PAW, 480 eV, dipole correction) relaxed up to 6 Å on each side of the interface, and the same atoms of each slab alone, for up to three pairs of endings. The values are those of the pair with the highest work of separation less the cost of its two cuts, which is the potential's less what the bare slabs gain in DFT. That pair's bare film is then compared, by its shape, with a table, made once beforehand, of the substrates that this library's calculations relaxed for the same cut of its face. Here the most like of them lies clearly above the lowest in a cell that tiles this one, of those with no more paired anions. So the film is also started from that lowest slab, strained to fit, and relaxed and run in the same way as the search's. It ends 0.31 J/m² lower, so the work of separation, the film's bare levels and the dipole are that film's. The field that carries the film's band edges to the interface in the joined cell is still fitted with the search's own film. Band edges are those of the unstrained bulk crystals in HSE06, plus any spin–orbit shift, lined up by the atoms' potentials in each slab's middle, and followed to the interface along any field there. The spin–orbit shifts of ZnSnP₂ and ZnGa₂O₄ are from r²SCAN in VASP. For ZnGa₂O₄, VASP's first run ended with a residual of over 0.02 in its density, so the shifts are a second's, which left the kinetic energy's density unmixed.", "check_against_measurements": {"summary": "The valence offsets were compared with published measurements on 103 pairs, whatever face was measured, and the conduction offsets on 40, many of them derived from measured gaps. They were 0.91 and 0.93 eV off (root mean square). Half of the valence offsets were within 0.38 eV, but 19 missed by over 1 eV, and the worst by 3.9 eV. Sorted afterwards, those with a face that is said to be made neutral by a partly filled plane, or with a warning of a field, did no better than predicting no change, and those with a gap of over 6 eV were about 1.2 eV off. The work and the dipole are unchecked. About a fifth of the library was added after this comparison: most of its magnets, ordered alloys and semimetals, every crystal of over 24 atoms, and those with Pr, Nd or a noble gas.", "properties": {"valence offset": {"bar": "missed, with a mean error in a change of 0.92 eV, against a bar of 0.35 and 1.76 for predicting no change", "least_change_taken_as_resolved": "0.95 eV"}, "conduction offset": {"bar": "missed, with a mean error in a change of 0.70 eV, against a bar of 0.35 and 1.42 for predicting no change", "least_change_taken_as_resolved": "0.95 eV"}}}, "known_limit": "Our DFT code often warns that a k-mesh, which is shifted off Γ, lacks the crystal's symmetry. For 107 bulk crystals with that warning, the HSE06 gaps were within 0.1 eV of VASP's. Its effect on the slabs is untested.", "warnings": ["Nothing tests how far the two crystals would react in time, or whether this interface could be grown. Other faces, endings or oxygen contents can give very different values."], "caution": "Some of these results are doubtful; see the notes after them.", "substrate": {"formula": "ZnSnP2", "space_group": "I-42d", "lattice_lengths_A": [5.631, 5.631, 11.285], "face": "(100)", "cells_in_the_ending": 1, "outer_planes_before_relaxing": "P₂, Zn₂Sn₂ at 1.5 Å, P₄ at 2.9 Å (the cut goes through a plane of P₄, and leaves it partly filled, with P₂)", "on_the_relaxed_bare_face": "each element's outermost atom lies at a depth of 0.0 Å for P, 1.4 Å for Sn and 1.6 Å for Zn", "hse06_gap_eV": 1.72, "r2scan_rvv10_gap_without_spin_orbit_coupling_eV": 1.29, "spin_orbit_coupling_included": true, "bare_ionisation_energy_eV": 5.56, "bare_electron_affinity_eV": 3.84}, "film": {"formula": "ZnGa2O4", "space_group": "Fd-3m", "lattice_lengths_A": [8.322, 8.322, 8.322], "face": "(100)", "cells_in_the_ending": 1, "outer_planes_before_relaxing": "GaO₂, Zn at 1.1 Å, Ga₂O₄ at 2.2 Å (the cut goes through a plane of Ga₂O₄, and leaves it partly filled, with GaO₂)", "on_the_relaxed_bare_face": "each element's outermost atom lies at a depth of 0.0 Å for O, 1.1 Å for Ga and 1.4 Å for Zn", "note": "The lattice lengths are the unstrained crystal's, and the bare levels the strained film's.", "hse06_gap_eV": 4.41, "r2scan_rvv10_gap_without_spin_orbit_coupling_eV": 3.2, "spin_orbit_coupling_included": true, "bare_ionisation_energy_eV": 9.08, "bare_electron_affinity_eV": 4.67}, "fit": "2 cells of ZnGa₂O₄(100) on 1 of ZnSnP₂(100), with [011] along [010], in 63.5 Å² and 190 atoms; the film is strained by −4.1% and −4.3% in the plane and +5.1% along its normal", "values": {"valence_offset_eV": null, "conduction_offset_eV": null, "work_of_separation_J_per_m2": null, "shortest_distance_across_A": null, "interface_dipole_eV": null, "alignment": null}, "standard_errors": {}, "definitions": {"valence_offset_eV": "The film's valence edge less the substrate's.", "conduction_offset_eV": "The film's conduction edge less the substrate's.", "work_of_separation_J_per_m2": "The energy to part the interface into two relaxed slabs, with the film still strained.", "shortest_distance_across_A": "The shortest distance between an atom of the substrate and one of the film.", "interface_dipole_eV": "How far joining raises the film's levels against the substrate's, from where a common vacuum level puts them."}, "search": ["ZnSnP₂ ends, before relaxing and in one cell of its face, in P₂, Zn₂Sn₂ at 1.5 Å, P₄ at 2.9 Å (the cut goes through a plane of P₄, and leaves it partly filled, with P₂)", "ZnGa₂O₄ ends, before relaxing and in one cell of its face, in GaO₂, Zn at 1.1 Å, Ga₂O₄ at 2.2 Å (the cut goes through a plane of Ga₂O₄, and leaves it partly filled, with GaO₂)"], "other_endings": null, "bonding": null, "structure": {"cell_A": [[5.631, 0.0, 0.0], [0.0, 11.285, 0.0], [0.0, 0.0, 57.6]], "symbols": "P P Zn Zn Sn Sn P P P P Zn Zn Sn Sn P P P P Zn Zn Sn Sn P P P P Zn Zn Sn Sn P P P P Zn Zn Sn Sn P P P P Zn Zn Sn Sn P P P P Zn Zn Sn Sn P P P P Zn Zn Sn Sn P P O Ga O Zn O O Ga Ga O O Zn O O Ga Ga O O Zn O O Ga Ga O O Zn O O Ga Ga O O Zn O O Ga Ga O O Zn O O Ga Ga O O Zn O O Ga Ga O O Zn O O Ga Ga O O Zn O Ga O O Ga O Zn O O Ga Ga O O Zn O O Ga Ga O O Zn O O Ga Ga O O Zn O O Ga Ga O O Zn O O Ga Ga O O Zn O O Ga Ga O O Zn O O Ga Ga O O Zn O O Ga Ga O O Zn O Ga O", "substrate_atoms": 64, "positions_from_the_learned_potential_A": [[3.42, 9.41, 7.26], [1.91, 7.8, 7.29], [2.51, 6.19, 8.88], [0.53, 2.21, 9.15], [2.36, 0.15, 8.67], [5.53, 8.64, 8.71], [1.47, 4.25, 9.9], [4.26, 1.26, 10.09], [4.21, 7.05, 10.18], [1.33, 9.9, 10.38], [5.59, 11.28, 11.6], [2.81, 8.47, 11.54], [0.03, 5.6, 11.56], [2.88, 2.81, 11.52], [4.22, 9.87, 12.84], [1.53, 7.05, 12.96], [1.28, 1.41, 12.96], [4.22, 4.23, 13.09], [2.82, 5.64, 14.37], [0.0, 2.82, 14.37], [2.82, 11.28, 14.37], [0.0, 8.46, 14.37], [1.41, 4.23, 15.66], [4.35, 1.41, 15.78], [4.1, 7.05, 15.78], [1.41, 9.87, 15.9], [0.0, 0.0, 17.19], [2.82, 8.46, 17.19], [0.0, 5.64, 17.19], [2.82, 2.82, 17.19], [4.22, 9.87, 18.47], [1.53, 7.05, 18.59], [1.28, 1.41, 18.59], [4.22, 4.23, 18.72], [2.82, 5.64, 20.0], [0.0, 2.82, 20.0], [2.82, 0.0, 20.0], [0.0, 8.46, 20.0], [1.41, 4.23, 21.29], [4.35, 1.41, 21.41], [4.1, 7.05, 21.41], [1.41, 9.87, 21.53], [0.0, 0.0, 22.82], [2.82, 8.46, 22.82], [0.0, 5.64, 22.82], [2.82, 2.82, 22.82], [4.22, 9.87, 24.1], [1.53, 7.07, 24.24], [1.28, 1.43, 24.2], [4.21, 4.27, 24.34], [2.83, 5.68, 25.68], [0.08, 2.94, 25.6], [2.72, 11.21, 25.61], [5.61, 8.47, 25.66], [1.39, 4.38, 26.97], [4.41, 1.33, 26.77], [4.18, 7.04, 27.15], [1.25, 9.9, 27.24], [5.44, 0.31, 28.58], [2.73, 8.37, 28.37], [0.05, 5.77, 28.87], [2.95, 2.79, 28.08], [1.58, 1.37, 29.53], [4.45, 3.75, 29.78], [3.4, 7.64, 50.34], [4.78, 6.75, 49.86], [0.58, 0.11, 49.91], [2.33, 7.85, 48.84], [4.75, 9.49, 47.96], [4.65, 6.46, 47.91], [0.55, 10.74, 48.1], [3.4, 10.7, 47.55], [1.95, 6.38, 47.6], [1.94, 9.42, 47.77], [4.69, 8.01, 46.7], [3.19, 10.7, 45.66], [0.56, 10.71, 45.76], [1.82, 9.32, 45.58], [1.83, 6.49, 45.61], [0.52, 7.9, 45.44], [3.16, 7.91, 45.47], [4.74, 10.72, 44.49], [1.85, 6.58, 43.56], [1.85, 9.23, 43.56], [3.26, 7.9, 43.41], [0.44, 7.9, 43.41], [4.66, 9.23, 43.26], [4.66, 6.58, 43.26], [1.85, 10.72, 42.32], [0.36, 7.9, 41.37], [3.34, 7.9, 41.37], [4.66, 6.49, 41.22], [4.66, 9.31, 41.23], [3.34, 10.72, 41.07], [0.36, 10.72, 41.07], [1.85, 7.9, 40.13], [4.66, 9.4, 39.19], [4.66, 6.41, 39.19], [0.44, 10.72, 39.04], [3.26, 10.72, 39.04], [1.85, 6.41, 38.89], [1.85, 9.4, 38.88], [4.66, 7.9, 37.95], [3.18, 10.72, 37.0], [0.52, 10.72, 37.0], [1.85, 9.31, 36.85], [1.85, 6.49, 36.85], [0.52, 7.9, 36.7], [3.18, 7.9, 36.7], [4.66, 10.79, 35.78], [1.86, 6.57, 34.82], [1.86, 9.21, 34.83], [3.27, 7.88, 34.68], [0.45, 7.9, 34.7], [4.67, 9.24, 34.59], [4.69, 6.59, 34.48], [1.79, 10.72, 33.62], [0.4, 7.99, 32.61], [3.39, 7.98, 32.64], [4.77, 6.58, 32.36], [4.66, 9.43, 32.68], [3.27, 10.77, 32.32], [0.33, 10.71, 32.38], [1.86, 8.08, 31.38], [4.55, 6.73, 30.41], [3.1, 5.5, 30.41], [2.57, 9.21, 30.04], [3.4, 2.0, 50.34], [4.78, 1.1, 49.86], [0.58, 5.75, 49.91], [2.33, 2.21, 48.84], [4.75, 3.84, 47.96], [4.65, 0.82, 47.91], [0.55, 5.1, 48.1], [3.4, 5.06, 47.55], [1.95, 0.74, 47.6], [1.94, 3.77, 47.77], [4.69, 2.37, 46.7], [3.19, 5.06, 45.66], [0.56, 5.07, 45.76], [1.82, 3.67, 45.58], [1.83, 0.85, 45.61], [0.52, 2.26, 45.44], [3.16, 2.27, 45.47], [4.74, 5.08, 44.49], [1.85, 0.93, 43.56], [1.85, 3.59, 43.56], [3.26, 2.26, 43.41], [0.44, 2.26, 43.41], [4.66, 3.59, 43.26], [4.66, 0.93, 43.26], [1.85, 5.08, 42.32], [0.36, 2.26, 41.37], [3.34, 2.26, 41.37], [4.66, 0.85, 41.22], [4.66, 3.67, 41.23], [3.34, 5.08, 41.07], [0.36, 5.08, 41.07], [1.85, 2.26, 40.13], [4.66, 3.75, 39.19], [4.66, 0.77, 39.19], [0.44, 5.08, 39.04], [3.26, 5.08, 39.04], [1.85, 0.76, 38.89], [1.85, 3.75, 38.88], [4.66, 2.26, 37.95], [3.18, 5.08, 37.0], [0.52, 5.08, 37.0], [1.85, 3.67, 36.85], [1.85, 0.85, 36.85], [0.52, 2.26, 36.7], [3.18, 2.26, 36.7], [4.66, 5.12, 35.76], [1.84, 0.94, 34.82], [1.83, 3.57, 34.79], [3.26, 2.24, 34.67], [0.4, 2.24, 34.69], [4.63, 3.61, 34.52], [4.65, 0.94, 34.49], [1.76, 5.09, 33.59], [0.31, 2.3, 32.63], [3.38, 2.3, 32.56], [4.73, 0.85, 32.2], [4.64, 3.78, 32.56], [3.26, 5.19, 32.31], [0.31, 5.09, 32.33], [1.82, 2.32, 31.52], [4.55, 0.36, 30.28], [2.86, 10.95, 30.42], [1.71, 6.57, 29.82]], "relaxed_positions_A": [[3.42, 9.41, 7.26], [1.91, 7.8, 7.29], [2.51, 6.19, 8.88], [0.53, 2.21, 9.15], [2.36, 0.15, 8.67], [5.53, 8.64, 8.71], [1.47, 4.25, 9.9], [4.26, 1.26, 10.09], [4.21, 7.05, 10.18], [1.33, 9.9, 10.38], [5.59, 11.28, 11.6], [2.81, 8.47, 11.54], [0.03, 5.6, 11.56], [2.88, 2.81, 11.52], [4.22, 9.87, 12.84], [1.53, 7.05, 12.96], [1.28, 1.41, 12.96], [4.22, 4.23, 13.09], [2.82, 5.64, 14.37], [0.0, 2.82, 14.37], [2.82, 11.28, 14.37], [0.0, 8.46, 14.37], [1.41, 4.23, 15.66], [4.35, 1.41, 15.78], [4.1, 7.05, 15.78], [1.41, 9.87, 15.9], [0.0, 0.0, 17.19], [2.82, 8.46, 17.19], [0.0, 5.64, 17.19], [2.82, 2.82, 17.19], [4.22, 9.87, 18.47], [1.53, 7.05, 18.59], [1.28, 1.41, 18.59], [4.22, 4.23, 18.72], [2.82, 5.64, 20.0], [0.0, 2.82, 20.0], [2.82, 0.0, 20.0], [0.0, 8.46, 20.0], [1.41, 4.23, 21.29], [4.35, 1.41, 21.41], [4.1, 7.05, 21.41], [1.41, 9.87, 21.53], [0.0, 0.0, 22.82], [2.82, 8.46, 22.82], [0.0, 5.64, 22.82], [2.82, 2.82, 22.82], [4.22, 9.87, 24.1], [1.54, 7.07, 24.25], [1.27, 1.44, 24.21], [4.21, 4.27, 24.35], [2.84, 5.69, 25.69], [0.08, 2.94, 25.6], [2.73, 11.22, 25.6], [5.61, 8.47, 25.65], [1.37, 4.4, 26.99], [4.41, 1.34, 26.77], [4.19, 7.05, 27.18], [1.25, 9.93, 27.24], [5.43, 0.32, 28.58], [2.77, 8.45, 28.33], [0.04, 5.78, 28.88], [2.93, 2.8, 28.08], [1.57, 1.38, 29.55], [4.46, 3.73, 29.78], [3.4, 7.63, 50.35], [4.78, 6.73, 49.87], [0.58, 0.09, 49.91], [2.33, 7.84, 48.85], [4.75, 9.47, 47.97], [4.65, 6.45, 47.92], [0.55, 10.73, 48.11], [3.41, 10.69, 47.56], [1.95, 6.37, 47.61], [1.94, 9.4, 47.78], [4.69, 8.0, 46.71], [3.19, 10.69, 45.67], [0.56, 10.7, 45.77], [1.82, 9.3, 45.59], [1.83, 6.47, 45.61], [0.52, 7.89, 45.45], [3.17, 7.9, 45.47], [4.75, 10.71, 44.49], [1.85, 6.56, 43.57], [1.85, 9.21, 43.57], [3.26, 7.89, 43.42], [0.44, 7.89, 43.42], [4.67, 9.21, 43.27], [4.67, 6.56, 43.27], [1.85, 10.71, 42.33], [0.36, 7.89, 41.38], [3.34, 7.89, 41.38], [4.67, 6.48, 41.23], [4.67, 9.3, 41.23], [3.34, 10.71, 41.08], [0.36, 10.71, 41.08], [1.85, 7.89, 40.14], [4.67, 9.38, 39.2], [4.67, 6.39, 39.2], [0.44, 10.71, 39.05], [3.26, 10.71, 39.05], [1.85, 6.39, 38.89], [1.85, 9.38, 38.89], [4.67, 7.89, 37.96], [3.18, 10.71, 37.01], [0.52, 10.71, 37.01], [1.85, 9.3, 36.86], [1.85, 6.48, 36.86], [0.52, 7.89, 36.71], [3.18, 7.89, 36.71], [4.66, 10.77, 35.78], [1.86, 6.56, 34.84], [1.86, 9.21, 34.84], [3.27, 7.86, 34.67], [0.45, 7.89, 34.69], [4.67, 9.22, 34.59], [4.69, 6.58, 34.49], [1.79, 10.71, 33.62], [0.41, 7.98, 32.62], [3.39, 7.96, 32.65], [4.77, 6.56, 32.36], [4.66, 9.41, 32.68], [3.28, 10.76, 32.34], [0.32, 10.7, 32.38], [1.87, 8.03, 31.36], [4.53, 6.72, 30.43], [3.1, 5.46, 30.42], [2.61, 9.2, 30.06], [3.4, 1.99, 50.35], [4.78, 1.09, 49.87], [0.58, 5.73, 49.91], [2.33, 2.19, 48.85], [4.75, 3.83, 47.97], [4.65, 0.8, 47.92], [0.55, 5.08, 48.11], [3.41, 5.04, 47.56], [1.95, 0.73, 47.61], [1.94, 3.76, 47.78], [4.69, 2.36, 46.71], [3.19, 5.04, 45.67], [0.56, 5.06, 45.77], [1.82, 3.66, 45.59], [1.83, 0.83, 45.61], [0.52, 2.25, 45.45], [3.17, 2.26, 45.47], [4.75, 5.07, 44.49], [1.85, 0.92, 43.57], [1.85, 3.57, 43.57], [3.26, 2.24, 43.42], [0.44, 2.24, 43.42], [4.67, 3.57, 43.27], [4.67, 0.92, 43.27], [1.85, 5.07, 42.33], [0.36, 2.24, 41.38], [3.34, 2.24, 41.38], [4.67, 0.83, 41.23], [4.67, 3.66, 41.23], [3.34, 5.06, 41.08], [0.36, 5.07, 41.08], [1.85, 2.24, 40.14], [4.67, 3.74, 39.2], [4.67, 0.75, 39.2], [0.44, 5.06, 39.05], [3.26, 5.06, 39.05], [1.85, 0.75, 38.89], [1.85, 3.74, 38.89], [4.67, 2.24, 37.96], [3.18, 5.07, 37.01], [0.52, 5.07, 37.01], [1.85, 3.66, 36.86], [1.85, 0.83, 36.86], [0.52, 2.24, 36.71], [3.18, 2.24, 36.71], [4.66, 5.1, 35.76], [1.84, 0.92, 34.84], [1.84, 3.55, 34.81], [3.26, 2.22, 34.66], [0.41, 2.23, 34.69], [4.63, 3.59, 34.54], [4.65, 0.93, 34.52], [1.78, 5.07, 33.6], [0.31, 2.29, 32.65], [3.38, 2.29, 32.59], [4.74, 0.84, 32.19], [4.64, 3.76, 32.58], [3.27, 5.17, 32.32], [0.31, 5.07, 32.35], [1.82, 2.38, 31.52], [4.52, 0.39, 30.3], [2.83, 10.95, 30.44], [1.69, 6.52, 29.89]], "largest_force_eV_per_A": 0.054}, "notes_on_the_results": {"warnings": ["ZnSnP₂'s bare levels, and so the dipole, are those of its partly filled plane, and may be far from a real surface's. So may the line-up, where the crystals hardly bond.", "ZnGa₂O₄'s bare levels, and so the dipole, are those of its partly filled plane, and may be far from a real surface's. So may the line-up, where the crystals hardly bond.", "The joined cell has rearranged, moving an atom of O in ZnGa₂O₄ by 2.8 Å, and another search could end elsewhere.", "Alone, the slab of ZnGa₂O₄ has rearranged, moving an atom of O by 2.8 Å. Its bare levels are that slab's, and the work is measured against it.", "The joined cell is the search's own, and wasn't started again from the lower bare film, so it may not be the lowest. A lower one would have a higher work, and could have another line-up and dipole.", "The comparison with measurements had each search's own bare slabs and joined cell, so it doesn't test a work that is found this way."], "why_null": "Values of valence_offset_eV, conduction_offset_eV, work_of_separation_J_per_m2, shortest_distance_across_A, interface_dipole_eV, alignment, other_endings and bonding that aren't known to be sound are left out."}, "run_times": ["structure search with the learned potential PET-MAD and D3 (190 atoms): 611 s on 16 vCPUs (AMD EPYC).", "r²SCAN+rVV10 potentials and edges of a bulk crystal in our DFT code, 2 runs (8 to 14 atoms): 4 to 7 s each on 16 vCPUs (AMD EPYC).", "HSE06 band edges of a bulk crystal in our DFT code, 2 runs (8 to 14 atoms): 9 to 18 s each on 16 vCPUs (AMD EPYC, Intel Xeon).", "r²SCAN+rVV10 relaxation of a slab in our DFT code, 5 runs (64 to 190 atoms): 85 to 1,673 s each on 16 vCPUs (AMD EPYC, Intel Xeon).", "r²SCAN+rVV10 single point of a slab in our DFT code, 5 runs (64 to 190 atoms): 42 to 296 s each on 16 vCPUs (Intel Xeon).", "r²SCAN+rVV10 relaxation of the film that starts from the table's slab in our DFT code (126 atoms): 307 s on 16 vCPUs (Intel Xeon).", "r²SCAN+rVV10 single point of the film that starts from the table's slab in our DFT code (126 atoms): 100 s on 16 vCPUs (Intel Xeon).", "HSE06 band edges of ZnSnP₂, at listed points and over the zone, in our DFT code (8 atoms): 12 s on 16 vCPUs (AMD EPYC).", "HSE06 band edges of ZnGa₂O₄, at listed points and over the zone, in our DFT code (14 atoms): 19 s on 16 vCPUs (AMD EPYC)."]}